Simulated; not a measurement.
{"series": "Pairs of W on a site of Hf with a defect on a site of Hf in polar Hf0.5Zr0.5O2 with its cations ordered, at the charge +1", "what_changes": "the partner", "about": "These values are gathered from the members' own records, and the series may have further members that aren't given here. A pair of members is compared in the methods that have both. The methods disagree on it if two put it in opposite orders, each by more than any stated margin, and it's otherwise too close to tell if one is within that margin. Signs are counted likewise. A percentage is null where the mean size is within the margin. Agreement between methods doesn't show that they're right.", "quantities": [{"quantity": "the relaxation volume with the Fermi level tied to the conduction band's edge, in Å³", "methods_and_checks": ["Plane-wave PAW DFT, from supercells' stresses, with each method on its own lattice. Against measurements, and as a share of their mean size, HSE06 missed the volumes of 12 dopants in Si, Ge, GaAs and diamond by 20% on average, the pressure shifts of 16 levels in Si, Ge, GaAs and InP by 19%, and the traceless dipoles of 6 defects in Si and diamond by 26%, with every clear sign right. Most of those levels' shifts are largely the band's own. No other host was checked, and so no oxide or nitride."], "members": [{"member": "Al on a site of Hf", "HSE06": -5.7, "DD-r²SCAN": -5.9, "r²SCAN": -5.2}, {"member": "Ga on a site of Hf", "HSE06": -3.7, "DD-r²SCAN": -4.0, "r²SCAN": -3.3}, {"member": "La on a site of Hf", "HSE06": 11.6, "DD-r²SCAN": 11.5, "r²SCAN": 12.2}, {"member": "Sc on a site of Hf", "HSE06": -2.0, "DD-r²SCAN": -2.0, "r²SCAN": -1.6}, {"member": "Si on a site of Hf", "HSE06": -1.0, "DD-r²SCAN": -0.8, "r²SCAN": -0.2}, {"member": "Y on a site of Hf", "HSE06": 4.2, "DD-r²SCAN": 4.3, "r²SCAN": 4.8}], "agreement": {"margin": 0.7, "all methods": {"on_each_member's_sign": {"agree": 5, "disagree": 0, "too_close_to_tell": 1}, "on_each_pair's_order": {"agree": 15, "disagree": 0}}, "DD-r²SCAN against HSE06": {"on_each_member's_sign": {"agree": 6, "disagree": 0}, "on_each_pair's_order": {"agree": 15, "disagree": 0}, "mean_difference": -0.05, "mean_absolute_difference_as_percent_of_the_mean_size": 3.2, "mean_absolute_difference_in_changes_between_members_as_percent_of_their_mean_size": 3.1}, "r²SCAN against HSE06": {"on_each_member's_sign": {"agree": 5, "disagree": 0, "too_close_to_tell": 1}, "on_each_pair's_order": {"agree": 15, "disagree": 0}, "mean_difference": 0.55, "mean_absolute_difference_as_percent_of_the_mean_size": 11.7, "mean_absolute_difference_in_changes_between_members_as_percent_of_their_mean_size": 2.4}}}]}